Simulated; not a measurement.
{"property": "how strain changes a point defect's energies", "host": "rock-salt MgO", "formula": "MgO", "defect": "Sc on a site of Mg paired with Ti on a site of Mg", "symbol": "Sc_Mg–Ti_Mg", "method": "Plane-wave PAW DFT, in a supercell of 160 sites with one k-point away from Γ, Gaussian smearing of 0.01 eV and no symmetry, at 0 K and without vibrations, dispersion or spin–orbit coupling. Each charge starts from its own lowest site, structure and spin, which a search of many sites, rebonded shapes and random moves had found in r²SCAN and HSE06, without strain and with an older build. HSE06 relaxed the atoms to 0.005 eV/Å without strain, and to 0.01 at each strain of the series. DD-r²SCAN and r²SCAN each moved the atoms again, without strain. Each method has its own lattice and elastic constants, and its cutoff's middle is 510 eV in HSE06, 570 eV in DD-r²SCAN and 570 eV in r²SCAN. DD-r²SCAN is a dielectric-dependent global hybrid on r²SCAN, whose 33.3% of exact exchange is the inverse of r²SCAN's optical permittivity. G₀W₀ gives only the slope of the host's gap, on r²SCAN's orbitals and lattice and among 6×6×6 k-points. Each relaxed cell was searched for lower electronic states, with an open shell's net spin held. A strained one starts from the unstrained structure and magnetic order, so another form may come lower under strain. Dipoles come from the stress less the perfect supercell's, averaged over the defect's own symmetry. Charged formation energies have Kumagai and Oba's correction, with r²SCAN's static permittivity and its slope in the strain. Their dipoles take the band edge's own slope, in place of the program's estimated offset.", "known_error": "Against measurements, and as a share of their mean size, HSE06 missed the volumes of 12 dopants in Si, Ge, GaAs and diamond by 20% on average, the pressure shifts of 16 levels in Si, Ge, GaAs and InP by 19%, and the traceless dipoles of 6 defects in Si and diamond by 26%, with every clear sign right. Most of those levels' shifts are largely the band's own. No other host was checked, and so no oxide or nitride.", "definitions": "Strain and stress are positive in tension. The conventional cell's a lies along x and its b in the plane of x and y, and tensors are listed as xx, yy, zz, yz, xz and xy. The elastic dipole is minus the formation energy's slope in the strain, with the atoms' chemical potentials fixed. The relaxation volume is that energy's slope in the pressure, where 1 Å³ is 6.24 meV/GPa. It's the crystal's change of volume at a fixed number of sites. An atom's listed neighbours are only its nearest, and may leave out bonds that are over about a tenth longer. A charged defect's values depend on where its electrons go, and have the Fermi level tied to the valence band's top unless they name the conduction band. Where a strain splits either edge, dipoles and slopes take its mean, while the series takes the highest valence state and the lowest conduction one. Under biaxial strain the crystal is a film on the named plane with a free face, and under uniaxial stress a bar along the named direction with free sides, both by linear elasticity. Slopes are for the printed orientation under each equivalent plane or direction. The series takes at each sign the one that lowers the energy most, as if the defect could turn. Each charge is oriented and turned by itself, so the difference of two charges' printed slopes needn't be a level's.", "notes": ["At the charge +2: In the search this pair lay above its separated parts at every Fermi level, so it isn't bound, and would last only while they can't move.", "By the search it can also take the charge +3, at which it wasn't strained.", "All the methods share a supercell and k-point that needn't have the host's symmetry. Where an unpaired electron has nearly equal orbitals to choose from, that can pick one or turn the dipole."], "host_crystal": {"space_group": "Fm-3m", "a_b_c_Å": {"HSE06": [4.202, 4.202, 4.202], "DD-r²SCAN": [4.166, 4.166, 4.166], "r²SCAN": [4.204, 4.204, 4.204]}, "volume_per_atom_Å3": {"HSE06": 9.27, "DD-r²SCAN": 9.04, "r²SCAN": 9.29}, "bulk_modulus_GPa": {"HSE06": 167, "DD-r²SCAN": 181, "r²SCAN": 167}, "elastic_constants_in_HSE06_GPa": {"C11": 306, "C12": 97, "C44": 155}, "band_gap_eV": {"HSE06": 6.55, "DD-r²SCAN": 8.94, "r²SCAN": 5.69}, "gap_under_pressure_meV_per_GPa": {"HSE06": 64.5, "DD-r²SCAN": 64.7, "r²SCAN": 61.2, "G₀W₀": 73.0}, "dipole_to_add_per_unit_charge_for_the_conduction_band_in_HSE06_eV": [10.8, 10.8, 10.8, 0.0, 0.0, 0.0]}, "states": [{"charge": 2, "net_spin_μB": 1, "structure_in_HSE06": {"point_group_within_0.04_Å": "mm2", "in_words": "One Sc has 6 O at 2.07 to 2.12 Å and 1 Mg at 3.01 Å, and lies on a site of Mg, which in the perfect crystal has 6 neighbours at a mean 2.10 Å. One Ti has 6 O at 2.01 to 2.12 Å, and lies on a site of Mg, which in the perfect crystal has 6 neighbours at a mean 2.10 Å. The largest moments, in μB, are 0.83 on Ti.", "nearest_atoms_Å": ["Sc -1.07 0.00 1.07", "Ti 1.07 0.00 -1.07", "O 1.04 -2.01 -1.04", "O 1.04 2.00 -1.04", "O 3.13 0.00 -1.05", "O 1.05 0.00 -3.13", "O -3.14 0.00 1.05", "O -1.05 0.00 3.14", "O -1.04 2.09 1.04", "O -1.04 -2.09 1.04", "O -1.05 0.00 -1.05", "O 1.05 0.00 1.05", "Mg -3.19 0.00 3.19"]}, "Bader_charges_and_volumes_in_HSE06": "Sc +2.09 e and 7.8 Å³; Ti +2.02 e and 7.8 Å³; the perfect host's Mg +1.74 e and 4.5 Å³; the perfect host's O -1.74 e and 14.1 Å³", "elastic_dipole_eV": {"HSE06": [8.8, 7.1, 8.8, 0.0, 0.3, 0.0], "DD-r²SCAN": [10.1, 8.2, 10.1, 0.0, 0.2, 0.0], "r²SCAN": [9.1, 7.4, 9.1, 0.0, 0.6, 0.0]}, "relaxation_volume_Å3": {"HSE06": 7.9, "DD-r²SCAN": 8.4, "r²SCAN": 8.2}, "relaxation_volume_with_the_Fermi_level_at_the_conduction_band_Å3": {"HSE06": 28.5, "DD-r²SCAN": 29.1, "r²SCAN": 27.8}, "slopes_of_the_formation_energy": {"meV_per_%_of_biaxial_strain": {"(0 0 1), (1 0 0)": {"HSE06": -103, "DD-r²SCAN": -122, "r²SCAN": -109}, "(0 1 0)": {"HSE06": -130, "DD-r²SCAN": -152, "r²SCAN": -137}}, "meV_per_%_of_strain_under_uniaxial_stress": {"[1 1 0], [1 -1 0], [0 1 1], [0 1 -1]": {"HSE06": -49, "DD-r²SCAN": -57, "r²SCAN": -52}, "[1 0 -1]": {"HSE06": -59, "DD-r²SCAN": -69, "r²SCAN": -59}, "[1 0 1]": {"HSE06": -66, "DD-r²SCAN": -74, "r²SCAN": -71}}}}, {"charge": 1, "net_spin_μB": 2, "structure_in_HSE06": {"point_group_within_0.04_Å": "mm2", "in_words": "One Sc has 6 O at 2.10 to 2.13 Å, 1 Ti at 2.88 Å and 6 Mg at 3.01 to 3.03 Å, and lies on a site of Mg, which in the perfect crystal has 6 neighbours at a mean 2.10 Å. One Ti has 6 O at 2.12 to 2.15 Å, 1 Sc at 2.88 Å and 11 Mg at 3.01 Å, and lies on a site of Mg, which in the perfect crystal has 6 neighbours at a mean 2.10 Å. The largest moments, in μB, are 1.48 on Ti and 0.14 on Sc.", "nearest_atoms_Å": ["Sc -1.02 0.00 1.02", "Ti 1.02 0.00 -1.02", "O -1.05 -2.10 1.05", "O -1.05 2.10 1.05", "O -1.13 0.00 -1.08", "O 1.08 0.00 1.14", "O -1.06 0.00 3.15", "O 1.03 2.12 -1.03", "O -3.15 0.00 1.05", "O 1.03 -2.12 -1.03", "O 1.03 0.00 -3.17", "O 3.17 0.00 -1.03", "Mg 1.08 2.15 1.08", "Mg -1.08 0.00 -3.18", "Mg 1.05 2.11 -3.16", "Mg -1.08 -2.15 -1.08", "Mg 1.08 -2.15 1.08", "Mg -1.08 2.15 -1.08", "Mg 3.16 2.11 -1.04", "Mg 3.18 0.00 1.08"]}, "Bader_charges_and_volumes_in_HSE06": "Sc +2.03 e and 8.0 Å³; Ti +1.59 e and 9.2 Å³", "elastic_dipole_eV": {"HSE06": [7.5, 7.7, 7.5, 0.0, 1.9, 0.0], "DD-r²SCAN": [9.2, 9.3, 9.2, 0.0, 1.3, 0.0], "r²SCAN": [7.4, 7.8, 7.4, 0.0, 2.4, 0.0]}, "relaxation_volume_Å3": {"HSE06": 7.2, "DD-r²SCAN": 8.2, "r²SCAN": 7.3}, "relaxation_volume_with_the_Fermi_level_at_the_conduction_band_Å3": {"HSE06": 17.6, "DD-r²SCAN": 18.6, "r²SCAN": 17.1}, "slopes_of_the_formation_energy": {"meV_per_%_of_biaxial_strain": {"(0 0 1), (1 0 0)": {"HSE06": -104, "DD-r²SCAN": -130, "r²SCAN": -107}, "(0 1 0)": {"HSE06": -100, "DD-r²SCAN": -129, "r²SCAN": -100}}, "meV_per_%_of_strain_under_uniaxial_stress": {"[1 1 0], [1 -1 0], [0 1 1], [0 1 -1]": {"HSE06": -50, "DD-r²SCAN": -61, "r²SCAN": -51}, "[1 0 -1]": {"HSE06": -28, "DD-r²SCAN": -47, "r²SCAN": -22}, "[1 0 1]": {"HSE06": -68, "DD-r²SCAN": -74, "r²SCAN": -73}}}}, {"charge": 0, "net_spin_μB": 3, "structure_in_HSE06": {"point_group_within_0.04_Å": "mm2", "in_words": "One Sc has 6 O at 2.12 to 2.21 Å, 1 Ti at 2.71 Å and 10 Mg at 2.96 to 3.06 Å, and lies on a site of Mg, which in the perfect crystal has 6 neighbours at a mean 2.10 Å. One Ti has 6 O at 2.17 to 2.23 Å, 1 Sc at 2.71 Å and 11 Mg at 2.94 to 3.08 Å, and lies on a site of Mg, which in the perfect crystal has 6 neighbours at a mean 2.10 Å. The largest moments, in μB, are 1.86 on Ti and 0.46 on Sc.", "nearest_atoms_Å": ["Ti 0.96 0.96 0.00", "Sc -0.96 -0.96 0.00", "O 1.15 -1.20 0.00", "O -1.20 1.15 0.00", "O -1.05 -1.05 -2.13", "O -1.05 -1.05 2.13", "O 1.05 1.05 2.20", "O 1.05 1.05 -2.20", "O -3.17 -1.04 0.00", "O -1.04 -3.17 0.00", "O 3.19 1.04 0.00", "O 1.04 3.19 0.00", "Mg -1.05 1.09 2.14", "Mg 1.09 -1.05 -2.13", "Mg -1.05 1.09 -2.14", "Mg 1.09 -1.05 2.14", "Mg -1.07 3.18 0.00", "Mg 3.18 -1.07 0.00", "Mg 1.05 3.14 2.10", "Mg 3.14 1.05 -2.10"]}, "Bader_charges_and_volumes_in_HSE06": "Sc +1.79 e and 8.7 Å³; Ti +1.26 e and 10.4 Å³", "elastic_dipole_eV": {"HSE06": [8.2, 8.2, 9.7, 0.0, 0.0, -3.4], "DD-r²SCAN": [9.8, 9.8, 11.2, 0.0, 0.0, -3.7], "r²SCAN": [8.3, 8.3, 9.9, 0.0, 0.0, -3.5]}, "relaxation_volume_Å3": {"HSE06": 8.3, "DD-r²SCAN": 9.1, "r²SCAN": 8.5}, "slopes_of_the_formation_energy": {"meV_per_%_of_biaxial_strain": {"(0 0 1)": {"HSE06": -102, "DD-r²SCAN": -128, "r²SCAN": -105}, "(0 1 0), (1 0 0)": {"HSE06": -126, "DD-r²SCAN": -152, "r²SCAN": -131}}, "meV_per_%_of_strain_under_uniaxial_stress": {"[1 1 0]": {"HSE06": -13, "DD-r²SCAN": -21, "r²SCAN": -13}, "[1 -1 0]": {"HSE06": -84, "DD-r²SCAN": -99, "r²SCAN": -86}, "[1 0 -1], [0 1 1], [1 0 1], [0 1 -1]": {"HSE06": -60, "DD-r²SCAN": -71, "r²SCAN": -62}}}}], "levels": [{"transition": "(+2/+1)", "above_the_valence_band_eV": {"HSE06": 4.33, "DD-r²SCAN": 5.37, "r²SCAN": 3.5}, "growth_of_its_distance_from_the_valence_band_meV_per_GPa": {"HSE06": -4, "DD-r²SCAN": -1, "r²SCAN": -6}, "growth_of_its_distance_from_the_conduction_band_meV_per_GPa": {"HSE06": 69, "DD-r²SCAN": 66, "r²SCAN": 67}}, {"transition": "(+1/0)", "above_the_valence_band_eV": {"HSE06": 5.67, "DD-r²SCAN": 6.97, "r²SCAN": 4.72}, "growth_of_its_distance_from_the_valence_band_meV_per_GPa": {"HSE06": 7, "DD-r²SCAN": 6, "r²SCAN": 8}, "growth_of_its_distance_from_the_conduction_band_meV_per_GPa": {"HSE06": 58, "DD-r²SCAN": 59, "r²SCAN": 54}}], "agreement_of_the_methods": "Each of the defect's volumes and slopes has 3 methods. Of the 24 that aren't close to zero, they agree on every sign, and their range is a median 15% of the largest size. They agree on the order of the charges' volumes.", "series_in_HSE06": {"hydrostatic_pressure": {"volume_change_%": [-1.5, 0.0, 1.5], "pressure_GPa": [2.59, 0.0, -2.42], "band_gap_eV": [6.718, 6.554, 6.395], "charge_+2": {"change_in_formation_energy_meV": [125, 0, -118], "the_same_at_the_conduction_band_meV": [452, 0, -437], "mean_distance_from_Sc_to_its_6_nearest_O_Å": [2.086, 2.094, 2.101], "mean_distance_from_Ti_to_its_6_nearest_O_Å": [2.054, 2.062, 2.069]}, "charge_+1": {"change_in_formation_energy_meV": [116, 0, -109], "the_same_at_the_conduction_band_meV": [279, 0, -269], "mean_distance_from_Sc_to_its_6_nearest_O_Å": [2.104, 2.111, 2.118], "mean_distance_from_Ti_to_its_6_nearest_O_Å": [2.134, 2.144, 2.154]}, "charge_0": {"change_in_formation_energy_meV": [133, 0, -127], "mean_distance_from_Sc_to_its_6_nearest_O_Å": [2.147, 2.156, 2.165], "mean_distance_from_Ti_to_its_6_nearest_O_Å": [2.19, 2.201, 2.211]}, "(+2/+1)_above_the_valence_band_eV": [4.325, 4.334, 4.343], "(+1/0)_above_the_valence_band_eV": [5.692, 5.674, 5.656]}, "biaxial_strain_on_(0 0 1)_unless_another_is_named": {"strain_%": [-2.0, -1.0, 0.0, 1.0, 2.0], "stress_GPa": [-7.76, -3.63, 0.0, 3.2, 6.02], "volume_change_per_unit_strain": 1.36, "band_gap_eV": [6.792, 6.671, 6.554, 6.392, 6.232], "rise_of_the_valence_top_beyond_its_mean_slope_meV": [51, 29, 0, 15, 28], "charge_+2": {"plane": ["(0 0 1)", "(0 0 1)", null, "(0 1 0)", "(0 1 0)"], "change_in_formation_energy_meV": [328, 163, 0, -94, -184], "the_same_at_the_conduction_band_meV": [803, 396, 0, -419, -829], "mean_distance_from_Sc_to_its_6_nearest_O_Å": [2.079, 2.087, 2.094, 2.1, 2.107], "mean_distance_from_Ti_to_its_6_nearest_O_Å": [2.049, 2.056, 2.062, 2.07, 2.077]}, "charge_+1": {"plane": ["(0 1 0)", "(0 1 0)", null, "(0 0 1)", "(0 0 1)"], "change_in_formation_energy_meV": [283, 136, 0, -85, -162], "the_same_at_the_conduction_band_meV": [520, 253, 0, -248, -485], "mean_distance_from_Sc_to_its_6_nearest_O_Å": [2.098, 2.105, 2.111, 2.117, 2.122], "mean_distance_from_Ti_to_its_6_nearest_O_Å": [2.124, 2.135, 2.144, 2.153, 2.163]}, "charge_0": {"plane": ["(0 0 1)", "(0 0 1)", null, "(0 1 0)", "(0 1 0)"], "change_in_formation_energy_meV": [242, 111, 0, -117, -217], "mean_distance_from_Sc_to_its_6_nearest_O_Å": [2.138, 2.147, 2.156, 2.164, 2.172], "mean_distance_from_Ti_to_its_6_nearest_O_Å": [2.181, 2.191, 2.201, 2.211, 2.221]}, "(+2/+1)_above_the_valence_band_eV": [4.289, 4.307, 4.334, 4.344, 4.356], "(+1/0)_above_the_valence_band_eV": [5.633, 5.649, 5.674, 5.642, 5.62]}, "uniaxial_stress_along_[1 1 0]_unless_another_is_named": {"strain_%": [-1.0, 0.0, 1.0], "stress_GPa": [-3.36, 0.0, 3.15], "volume_change_per_unit_strain": 0.65, "band_gap_eV": [6.59, 6.554, 6.438], "rise_of_the_valence_top_beyond_its_mean_slope_meV": [33, 0, 45], "charge_+2": {"direction": ["[1 1 0]", null, "[1 0 1]"], "change_in_formation_energy_meV": [114, 0, 27], "the_same_at_the_conduction_band_meV": [185, 0, -206], "mean_distance_from_Sc_to_its_6_nearest_O_Å": [2.09, 2.094, 2.097], "mean_distance_from_Ti_to_its_6_nearest_O_Å": [2.059, 2.062, 2.066]}, "charge_+1": {"direction": ["[1 0 -1]", null, "[1 0 1]"], "change_in_formation_energy_meV": [60, 0, -20], "the_same_at_the_conduction_band_meV": [96, 0, -137], "mean_distance_from_Sc_to_its_6_nearest_O_Å": [2.109, 2.111, 2.115], "mean_distance_from_Ti_to_its_6_nearest_O_Å": [2.138, 2.144, 2.148]}, "charge_0": {"direction": ["[1 1 0]", null, "[1 -1 0]"], "change_in_formation_energy_meV": [14, 0, -82], "mean_distance_from_Sc_to_its_6_nearest_O_Å": [2.153, 2.156, 2.161], "mean_distance_from_Ti_to_its_6_nearest_O_Å": [2.196, 2.201, 2.205]}, "(+2/+1)_above_the_valence_band_eV": [4.28, 4.334, 4.287], "(+1/0)_above_the_valence_band_eV": [5.629, 5.674, 5.613]}}, "run_times": ["HSE06 relaxation and search for lower states of the perfect supercell, in the DFT code (160 atoms): 27 s on one H100.", "HSE06 relaxation and search for lower states, in the DFT code, 3 runs (160 atoms): 30 to 49 s each on one H100.", "HSE06 relaxations and searches for lower states under strain of the perfect supercell, in the DFT code (160 atoms): 40 s on one H100.", "HSE06 relaxations and searches for lower states under strain of the perfect supercell, in the DFT code, 6 runs (160 atoms): 38 to 82 s each on one H200.", "HSE06 relaxations and searches for lower states under strain, in the DFT code, 3 runs (160 atoms): 206 to 311 s each on one H100.", "DD-r²SCAN relaxation and search for lower states of the perfect supercell, in the DFT code (160 atoms): 33 s on one H200.", "DD-r²SCAN relaxation and search for lower states, in the DFT code, 3 runs (160 atoms): 60 to 88 s each on one H100.", "r²SCAN relaxation and search for lower states of the perfect supercell, in the DFT code (160 atoms): 104 s on 8 vCPUs (AMD EPYC).", "r²SCAN relaxation and search for lower states, in the DFT code, 3 runs (160 atoms): 325 to 537 s each on 8 vCPUs (AMD EPYC 9755)."]}